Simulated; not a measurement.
{"formula": "SrNb4O8", "space_group": "Cm", "property": "orbital make-up of the electronic states", "method": {"name": "r²SCAN, with Löwdin's projections of the states", "program": "our DFT code", "known_error": "In our tests on 61 crystals, our DFT code and VASP agreed within 0.05 eV on a centre and 1 point on a share nine times in ten, but another choice of orbitals often changes a share by 10 to 60% of itself, and typically moves a centre by 0.1 eV, or by 0.3 for an early metal's d and 0.7 for a metal's p."}, "notes": ["Our DFT code projects the states on free atoms' orbitals, made orthogonal by Löwdin's method, and our own script averages over energy, so counts and shares are approximate.", "A shell's centre is the mean energy of the middle 80% of its filled states, over all its element's atoms, and its marks are the means around their 10% and 90% points. Its count includes its share of the bonds, so a formally empty shell has one too.", "What a shell has below the lowest energy that is counted, as in the 2s bands of N, O and F, is left out, so its count can be short.", "Energies are from the Fermi level, and states are counted down to −12 eV. A shell may have gaps between its marks, so its centre is a mean and needn't be a level. Weight in a distant band can pull a mark far out, and the centre too.", "Densities of states are of both spins, and are converged to about 5%, except beside narrow peaks and in dips. Those at the Fermi level are averaged over about 0.1 eV, so beside a steep edge they take in its tail.", "The rest of the states lies in shells that aren't named, such as most elements' outer s, or in no orbital, as between the atoms. Most metals' empty p shells aren't projected on, so their neighbours' counts and shares take in part of that weight.", "The empty d shell of Sr is projected on for the shares, and not for the counts.", "The d shell of Sr is wide enough to take in part of the neighbours' states, so its weight at the Fermi level can be too high."], "values": {"filled_shells": {"Nb 4d": {"electrons_per_atom": 3.0, "centre_eV": -5.33, "lower_mark_eV": -8.2, "upper_mark_eV": -1.3}, "O 2p": {"electrons_per_atom": 4.9, "centre_eV": -6.02, "lower_mark_eV": -8.0, "upper_mark_eV": -4.3}}, "states_at_the_fermi_level_per_eV_per_atom": 0.17, "mean_states_per_eV_per_atom_in_ranges_from_the_fermi_level": {"−1.5 to 0 eV": 0.1, "−0.3 to 0 eV": 0.14, "0 to 0.3 eV": 0.37, "0 to 1.5 eV": 0.55}, "shares_at_the_fermi_level_percent": {"Nb 4d": 74, "O 2p": 16, "Sr 4d": 3, "the rest": 7}, "states_at_the_fermi_level_per_eV_per_atom_of_its_element": {"Sr 4d": 0.063, "Nb 4d": 0.4, "O 2p": 0.043}}, "structure": {"cell": {"a": 9.721, "b": 10.5, "c": 9.714, "beta": 95.38}, "sites": [["Sr", "2a", 0, 0, 0], ["Sr", "2a", 0.2527, 0, 0.2485], ["Sr", "2a", 0.5376, 0, 0.5321], ["Nb", "2a", 0.0282, 0, 0.5284], ["Nb", "2a", 0.2287, 0, 0.7264], ["Nb", "2a", 0.5317, 0, 0.0252], ["Nb", "2a", 0.7295, 0, 0.2256], ["Nb", "4b", 0.013, 0.215, 0.7413], ["Nb", "4b", 0.0177, 0.2835, 0.2427], ["Nb", "4b", 0.2419, 0.2841, 0.0078], ["Nb", "4b", 0.2478, 0.2156, 0.5165], ["O", "4b", 0.0829, 0.361, 0.8953], ["O", "4b", 0.0931, 0.134, 0.3926], ["O", "4b", 0.1294, 0.1776, 0.1267], ["O", "4b", 0.1373, 0.3148, 0.634], ["O", "4b", 0.1682, 0.1324, 0.8638], ["O", "4b", 0.1745, 0.3639, 0.3634], ["O", "4b", 0.3646, 0.3648, 0.1662], ["O", "4b", 0.3684, 0.1332, 0.6703], ["O", "4b", 0.3778, 0.3269, 0.8771], ["O", "4b", 0.3872, 0.1639, 0.3815], ["O", "4b", 0.3952, 0.1336, 0.0892], ["O", "4b", 0.3994, 0.3605, 0.5804]], "relaxed_in": "r²SCAN", "starting_structure": "a guess, made by putting other elements into another crystal's structure, and relaxing or resizing it with learned potentials"}, "ground_state": {"method": "r²SCAN", "program": "our DFT code", "energy_above_hull_meV_per_atom": 23, "magnetic_order": "none"}, "notes_on_the_results": {"notes": ["Within 1.5 eV of the Fermi level the density of states, per eV and atom and averaged over about 0.1 eV, is highest (0.84) at +0.75 eV. Unaveraged, it is under 0.002, as in a gap or a very light band, from about −2.13 to −0.98 eV."]}, "run_times": {"this_property": ["Our DFT code, r²SCAN single point with density of states, 2 runs (39 atoms, 100 k-points, 567-point k-mesh for the density of states): 5.2 to 7.8 min each on 16 vCPUs (AMD EPYC).", "Of these, the runs added for the analysis of the shells (methods run: r²SCAN) used 2.1 vCPU-hours.", "Of these, the runs added for the analysis of the Fermi level (methods run: r²SCAN) used 83 vCPU-minutes.", "A calculation may also rest on runs that weren't added for it."]}}